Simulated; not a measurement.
{"formula": "YAgGa3", "space_group": "I-4m2", "property": "plasma frequency and Fermi velocity", "method": {"name": "r²SCAN", "program": "The DFT code and BoltzTraP2 26.3.1", "known_error": "In our tests on 28 metals, its plasma frequencies missed the measured ones by 13% in the median and were mostly too high, most of all in the magnets Fe and FeSn, at 1.7 and 2.6 times the measured."}, "notes": ["BoltzTraP2 interpolated the bands from 187 irreducible k-points. The sums over the Fermi surface are at 300 K, without spin–orbit coupling. The plasma frequency is Drude's, unscreened. All electrons are taken to have one mean free path λ, which isn't calculated. Correlations that make electrons heavier are left out."], "structure": {"cell": {"a": 4.169, "c": 10.912}, "sites": [["Y", "2a", 0, 0, 0], ["Ag", "2c", 0, 0.5, 0.25], ["Ga", "2d", 0, 0.5, 0.75], ["Ga", "4e", 0, 0, 0.3901]], "relaxed_in": "r²SCAN", "starting_structure": "a guess, made by putting other elements into another crystal's structure, and relaxing or resizing it with learned potentials"}, "values": {"plasma_frequency_eV": 4.35, "rms_fermi_velocity_1e5_m_per_s": 8.5, "resistivity_times_mean_free_path_1e-16_ohm_m2": 23.2, "lowest_plasma_frequency_eV": 3.34, "highest_plasma_frequency_eV": 4.77, "resistivity_times_mean_free_path_along_best_axis_1e-16_ohm_m2": 20.4, "resistivity_times_mean_free_path_along_worst_axis_1e-16_ohm_m2": 31.7}, "ground_state": {"method": "r²SCAN", "program": "dft", "energy_above_hull_meV_per_atom": 0, "magnetic_order": "none"}, "notes_on_the_results": {"notes": ["The plasma frequency is 4.77 eV in the ab plane and 3.34 along c, with a root mean square of 4.35. On their own k-mesh, these sums have 0.19 states per eV and atom at the Fermi level.", "The resistivity times λ is 20.4 × 10⁻¹⁶ Ω m² in the ab plane and 31.7 along c, with a harmonic mean of 23.2."]}, "run_times": {"this_property": ["r²SCAN single point with band energies, 3 runs (5 atoms, 512 k-points): from 12 s (bands at 89 k-points) to 29 s (bands at 320 k-points) on 4 vCPUs, summing to 57 s.", "BoltzTraP2, band interpolation and Boltzmann transport, 2 runs (5 atoms): 8 s (2 bands, 89 irreducible k-points) and 10 s (3 bands, 187 irreducible k-points) on 4 vCPUs (Intel Xeon).", "Together these used 5.0 vCPU-minutes."]}}